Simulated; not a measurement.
{"film": "amorphous InGaZnO₄ of low density (5.24 g/cm³)", "defect": "an oxygen vacancy", "series": "Oxygen vacancies in amorphous InGaZnO₄ of low density (5.24 g/cm³), from site to site", "method": "Plane-wave PAW DFT in our DFT code, at the one k-point (¼, ¼, ¼) and at the film's own fixed lattice. r²SCAN found the structures, with the middle of a smooth cutoff at 330 eV in the searches and then at 540 eV. HSE06, DD-PBE0 and HISS are single points at those structures, at 510 eV. DD-PBE0 has 1/ε∞ = 0.307 of exact exchange, by the film's calculated ε∞, and HISS is a double range-separated hybrid. An even number of electrons was relaxed without spin, and then tested for a lower magnetic state in r²SCAN, but in the hybrids only at saddles with a narrow gap. \"HSE06, relaxed\" is no single point, but has each structure converged again in HSE06. At each charge DFT relaxed starting structures about the site, and for a full shell that stayed there a learned potential proposed more. The lowest form at the site was taken, which needn't be the lowest in the cell. Where hops were searched, it then settled, step by step, into any lower minimum that it reaches with its electrons kept, either over less than 0.2 eV or, if that minimum is no hop away, by a way no higher than its lowest hop. Values are for the settled form unless they say otherwise. A vacancy lies at that O site of the perfect film which is left over when all O are matched to those by the least movement, so it can move while trapped electrons stay on some of the same metals. An ionised one often settles at another site, and its main level then includes that move. Annealing, which wasn't done, would let an ionised one find lower sites and the glass close up further about it, and so raise its levels. A hop moves an O or H by over 1.5 Å to another site, or changes what an H is bonded to. It keeps any trapped electrons at every minimum and saddle on its way, and in r²SCAN has a barrier back of at least 0.15 eV. Its barrier is r²SCAN's highest saddle over the start, with no zero-point energy or correction for images. Where it has several, those within 0.1 eV of that one were tested too, and some lower ones, as where its prefactor is large. Its rate adds the waiting time over any of them that lengthens the wait by a quarter or more in some method. An untested one may still be the slowest. A rate is along that one way, and counts no time in any minimum but the start. A hop's end may fall further. A single hop may be undone, so these aren't the activation energies of diffusion. Climbing-image nudged elastic bands (NEBs) ran towards the likeliest neighbouring minima. A saddle was sought at each hump, and any that converged was relaxed down both sides, until saddles, or NEBs with no hump, joined the two ends, or a few rounds had run. The lowest hops found are given, with each sort of end in turn. Rates are from harmonic transition-state theory with quantum modes and no thermal expansion, times Skodje and Truhlar's tunnelling factor for a parabolic barrier. A prefactor is one saddle's rate divided by exp(−barrier/kT), so it includes the zero-point energy, which the barrier leaves out. Every method's rate has r²SCAN's prefactor, in which any other mode within 15 cm⁻¹ of zero counts as 15. The modes are the whole cell's, at the lower cutoff. Structures and charges are r²SCAN's. In, Ga and Zn count as bonded to O within 2.65, 2.35 and 2.5 Å, and to H within 2.45, 2.2 and 2.25. A bond to O is broken or made if it passes that by 0.15 Å on both sides. Coordinates are in Å from the O, the vacant site, the H or the middle of two H.", "film's_making": "The film is modelled by 8 cubic, periodic and stoichiometric cells of 168 atoms, with no surface and no hydrogen of their own. A learned potential cooled each from a melt, at 10 K/ps from 1,900 to 700 K, in a swollen box that it then released, which left it less dense, with wider voids. r²SCAN relaxed the cells to zero pressure, though a cube keeps a shear stress of about 1 GPa, and aged them: it put a vacancy (neutral, and +2) or a proton at each O, or a hydride beside each metal atom, relaxed, undid that and relaxed again, and kept any form that was over 0.04 eV lower with no O–O or metal–metal bond. A wider search can still find lower ones. A sputtered or ALD film isn't made so, and its structure may differ.", "known_errors": "At 34 sites r²SCAN's search was repeated with twice the effort and another seed. Of their 50 lowest barriers, 37 stayed within 0.05 eV. The rest moved by a median of 24%, and three several-fold, mostly as the defect began in another form. At the full cutoff and with opposite finite differences, 12 hops' r²SCAN prefactors moved by 0.08 of a decade (root mean square; 20%), but the harmonic approximation itself wasn't tested. Converged again in cells eight times as large, in r²SCAN at the lower cutoff, 61 barriers moved by 0.10 eV (root mean square; 12% of their mean), and most where the defect rearranges the film widely. Nine more had saddles whose filled level lay over r²SCAN's conduction edge or within 0.3 eV of it, and at least four of those ionised. Even with their electrons kept at the defect, the nine fell by 25% on average (17% in HSE06 at those structures), and two by over 75%. At the same structures, 31 r²SCAN barriers differed in VASP by 0.05 eV (root mean square; 6%). Against the RPA at the same structures, 36 barriers of defects with H were on average 12% lower in r²SCAN, and 7 to 8% in HSE06 and DD-PBE0, while HISS's scattered by 12%. For 24 of bare vacancies, the root mean square difference was 5% in HSE06 and DD-PBE0, 10% in r²SCAN and 14% in HISS. ", "lab_check": "We found no measured barrier or rate that is known to be this defect's, so these values are unchecked. Models of films' anneals and transistors' drift that were built on like calculations have missed their tests against measurements.", "cell": {"atoms": "In24 Ga24 Zn24 O96", "side_Å": 13.5, "film's_density_g/cm³": 5.24}, "site": "cell 4, site 124 (In2Zn2), an O that was chosen at random, apart from its cell's others", "charges": [{"charge": "+2", "start": {"vacant_O_site_in_the_perfect_film": {"its_metals_(and_how_many_O_each_has)": "Zn at 2.02 Å (4 O), Zn at 2.04 Å (5 O), In at 2.22 Å (6 O), In at 2.23 Å (5 O)", "Bader_charge_e": -1.29, "electron's_potential_energy_over_the_mean_at_O_eV": -0.18}}, "search": "13 relaxations at neighbouring places, 22 NEBs and 24 saddles", "hops": [{"hop": "the vacancy moves", "saddles_on_the_way": 1, "film's_change": {"furthest_move": "O by 1.90 Å", "move_over_0.5_Å": "1 O and 2 Zn", "bonds_broken": "2 Zn–O", "bonds_made": "1 In–O and 2 Zn–O"}, "saddle": {"its_unstable_mode_moves_most": "O", "moving_O's_metals": "Zn at 1.82 Å (4 O), In at 2.02 Å (5 O)", "atoms_within_3.5_Å_of_the_moving_O_xyz": "O 0.00 0.00 0.00; Zn -0.62 -1.67 -0.35; In 1.91 0.56 0.34; O 1.64 1.65 2.19; O 3.01 -0.64 -1.04; Zn -0.19 1.31 2.96; Zn -0.03 -0.24 -3.24; O -2.62 -1.91 -0.47; O 2.30 2.08 -1.08; O -0.76 -1.89 -2.67; Zn -1.87 2.09 -2.02; O -3.20 1.13 -0.79", "imaginary_wavenumber_cm⁻¹": 92}, "end": {"metals_about_the_emptied_site": "InZn3"}, "end_over_the_start_eV": {"r²SCAN": -0.18, "HSE06": -0.12, "DD-PBE0": -0.06, "HISS": 0.04, "HSE06, relaxed": -0.14}, "barrier_eV": {"r²SCAN": 0.4, "HSE06": 0.42, "DD-PBE0": 0.46, "HISS": 0.5, "HSE06, relaxed": 0.42}, "barrier's_range_across_methods": {"eV": 0.11, "percent_of_their_mean": 24}, "zero-point_change_eV": -0.02, "rates": {"100 °C": {"prefactor_THz": 10.0, "log10_of_the_rate_per_second": {"r²SCAN": 7.6, "HSE06": 7.4, "DD-PBE0": 6.8, "HISS": 6.2, "HSE06, relaxed": 7.4}, "range_in_decades": 1.4}, "250 °C": {"prefactor_THz": 9.9, "log10_of_the_rate_per_second": {"r²SCAN": 9.2, "HSE06": 9.0, "DD-PBE0": 8.6, "HISS": 8.1, "HSE06, relaxed": 9.0}, "range_in_decades": 1.0}, "400 °C": {"prefactor_THz": 9.7, "log10_of_the_rate_per_second": {"r²SCAN": 10.0, "HSE06": 9.9, "DD-PBE0": 9.6, "HISS": 9.2, "HSE06, relaxed": 9.9}, "range_in_decades": 0.8}}}, {"hop": "the vacancy moves", "saddles_on_the_way": 2, "film's_change": {"furthest_move": "O by 2.71 Å", "move_over_0.5_Å": "6 O, 3 Zn, 2 Ga and 1 In", "bonds_broken": "1 Ga–O and 4 Zn–O", "bonds_made": "1 In–O, 1 Ga–O and 6 Zn–O"}, "saddle": {"its_unstable_mode_moves_most": "O", "moving_O's_metals": "Ga at 1.82 Å (4 O), Zn at 1.93 Å (4 O), Zn at 2.43 Å (4 O), In at 2.51 Å (5 O)", "atoms_within_3.5_Å_of_the_moving_O_xyz": "O 0.00 0.00 0.00; Ga -1.25 1.13 -0.69; Zn 1.65 -0.20 -0.98; Zn 0.00 -2.36 -0.57; In -0.72 0.74 2.29; O -2.06 1.52 0.92; O 1.79 -2.07 -0.54; O -0.55 -1.37 2.47; O -2.42 0.09 -1.77; O -0.71 2.69 -1.48; O 2.99 1.05 -1.37", "imaginary_wavenumber_cm⁻¹": 89}, "end": {"metals_about_the_emptied_site": "Ga2Zn"}, "end_over_the_start_eV": {"r²SCAN": -0.39, "HSE06": -0.25, "DD-PBE0": -0.19, "HISS": -0.09, "HSE06, relaxed": -0.24}, "barrier_eV": {"r²SCAN": 0.66, "HSE06": 0.72, "DD-PBE0": 0.75, "HISS": 0.79, "HSE06, relaxed": 0.68}, "barrier's_range_across_methods": {"eV": 0.14, "percent_of_their_mean": 19}, "zero-point_change_eV": -0.02, "rates": {"100 °C": {"prefactor_THz": 100.0, "log10_of_the_rate_per_second": {"r²SCAN": 5.2, "HSE06": 4.4, "DD-PBE0": 3.9, "HISS": 3.3, "HSE06, relaxed": 4.9}, "range_in_decades": 1.9}, "250 °C": {"prefactor_THz": 110.0, "log10_of_the_rate_per_second": {"r²SCAN": 7.7, "HSE06": 7.2, "DD-PBE0": 6.9, "HISS": 6.4, "HSE06, relaxed": 7.5}, "range_in_decades": 1.3}, "400 °C": {"prefactor_THz": 120.0, "log10_of_the_rate_per_second": {"r²SCAN": 9.1, "HSE06": 8.7, "DD-PBE0": 8.5, "HISS": 8.1, "HSE06, relaxed": 9.0}, "range_in_decades": 1.0}}}, {"hop": "the vacancy moves", "saddles_on_the_way": 1, "film's_change": {"furthest_move": "O by 2.08 Å", "move_over_0.5_Å": "1 O and 1 In", "bonds_broken": "2 In–O", "bonds_made": "1 In–O"}, "saddle": {"its_unstable_mode_moves_most": "O", "moving_O's_metals": "Zn at 1.91 Å (4 O), In at 2.02 Å (4 O), In at 2.64 Å (6 O)", "atoms_within_3.5_Å_of_the_moving_O_xyz": "O 0.00 0.00 0.00; Zn 1.21 1.28 -0.74; In -1.70 -0.96 -0.53; O 2.41 0.48 0.79; In 1.90 -1.67 0.74; O 0.06 -2.30 1.61; In -1.36 0.89 2.33; O -2.68 -0.39 1.19; O 0.17 2.81 -1.34; O -1.55 -3.05 -0.70; Ga 2.19 0.70 2.63", "imaginary_wavenumber_cm⁻¹": 138}, "end": {"metals_about_the_emptied_site": "In3Zn"}, "end_over_the_start_eV": {"r²SCAN": 0.41, "HSE06": 0.31, "DD-PBE0": 0.3, "HISS": 0.27, "HSE06, relaxed": 0.3}, "barrier_eV": {"r²SCAN": 0.86, "HSE06": 0.82, "DD-PBE0": 0.82, "HISS": 0.82, "HSE06, relaxed": 0.82}, "barrier's_range_across_methods": {"eV": 0.04, "percent_of_their_mean": 4}, "zero-point_change_eV": 0.01, "rates": {"100 °C": {"prefactor_THz": 4.1, "log10_of_the_rate_per_second": {"r²SCAN": 1.1, "HSE06": 1.5, "DD-PBE0": 1.5, "HISS": 1.5, "HSE06, relaxed": 1.5}, "range_in_decades": 0.5}, "250 °C": {"prefactor_THz": 4.6, "log10_of_the_rate_per_second": {"r²SCAN": 4.4, "HSE06": 4.7, "DD-PBE0": 4.8, "HISS": 4.8, "HSE06, relaxed": 4.7}, "range_in_decades": 0.3}, "400 °C": {"prefactor_THz": 4.8, "log10_of_the_rate_per_second": {"r²SCAN": 6.3, "HSE06": 6.5, "DD-PBE0": 6.5, "HISS": 6.5, "HSE06, relaxed": 6.5}, "range_in_decades": 0.3}}}]}, {"charge": "0", "start": {"vacant_O_site_in_the_perfect_film": {"its_metals_(and_how_many_O_each_has)": "Zn at 2.02 Å (4 O), Zn at 2.04 Å (5 O), In at 2.22 Å (6 O), In at 2.23 Å (5 O)", "Bader_charge_e": -1.29, "electron's_potential_energy_over_the_mean_at_O_eV": -0.18}, "trapped_electrons": {"of_the_highest_filled_level": "In with 3 O has 28% (and gains 0.94 e), Zn with 4 O has 9% (and gains 0.15 e)", "closest_of_those_metals": "In–Zn at 2.82 Å, against 3.12 in the perfect film"}}, "search": "14 relaxations at neighbouring places, 12 NEBs and 18 saddles", "ionising": "It can give electrons to the conduction band. In r²SCAN the lowest such way found has its top 0.36 eV over the start. That is only an upper bound, and has no rate, since the band lies well over its true edge at this k-point.", "hops": "None with a converged saddle and its electrons trapped all the way was found within about 3.5 eV, which doesn't show that there is none."}], "note_on_the_runs": "A run of rough relaxations has up to four, with the time of all and the steps of the longest.", "run_times": ["rough r²SCAN relaxations of a search, in our DFT code, 8 runs (167 atoms): 118 to 518 s each on 8 vCPUs (AMD EPYC).", "rough r²SCAN bands, with their saddles and descents, in our DFT code, 34 runs (167 atoms): 142 to 1,814 s each on 8 vCPUs (AMD EPYC).", "r²SCAN saddle search and single point, in our DFT code, 4 runs (167 atoms): 347 to 448 s each on 8 vCPUs (AMD EPYC).", "single points in HSE06, DD-PBE0, HISS, with the search for lower states, in our DFT code, 6 runs (167 atoms): 39 to 82 s each on one H200.", "HSE06 saddle search and single point, in our DFT code, 3 runs (167 atoms): 32 to 72 s each on one H200.", "r²SCAN relaxation and single point, in our DFT code, 3 runs (167 atoms): 246 to 289 s each on 8 vCPUs (AMD EPYC, Intel Xeon).", "HSE06 relaxation and single point, in our DFT code, 3 runs (167 atoms): 23 to 25 s each on one H200.", "the whole cell's rough r²SCAN force constants, by finite differences, in our DFT code, 4 runs (167 atoms): 178 to 190 s each on one H200."]}